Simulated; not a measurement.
{"material": "P-62m CaAgP(0001) on Pmn2₁ Cu₂ZnSiS₄(010)", "family": "junctions of semiconductors and insulators", "design": {"substrate": "Cu2ZnSiS4", "film": "CaAgP", "fit": 1}, "method": "One abrupt interface between two stoichiometric slabs in vacuum, at 0 K, with the film strained to the substrate. Indices are on the axes of each space group's standard setting. Each crystal was relaxed beforehand in r²SCAN+rVV10 in VASP. The learned potential PET-MAD ranked its faces and endings, and with D3 chose the arrangement, and but for magnetic metals and some other magnets set the film's thinning and inner displacements and each slab's far face, which DFT holds as they are. r²SCAN+rVV10 in our DFT code (PAW, 480 eV, dipole correction) relaxed up to 6 Å on each side of the interface, and the same atoms of each slab alone, for up to three pairs of endings. The values are those of the pair with the highest work of separation less the cost of its two cuts, which is the potential's less what the bare slabs gain in DFT. Band edges are those of the unstrained bulk crystals in HSE06, plus any spin–orbit shift from r²SCAN in VASP, lined up by the atoms' potentials in each slab's middle, and followed to the interface along any field there.", "check_against_measurements": {"summary": "The valence offsets were compared with published measurements on 103 pairs, whatever face was measured, and the conduction offsets on 40, many of them derived from measured gaps. They were 0.91 and 0.93 eV off (root mean square). Half of the valence offsets were within 0.38 eV, but 19 missed by over 1 eV, and the worst by 3.9 eV. Sorted afterwards, those with a face that is said to be made neutral by a partly filled plane, or with a warning of a field, did no better than predicting no change, and those with a gap of over 6 eV were about 1.2 eV off. The work and the dipole are unchecked. About a fifth of the library was added after this comparison: most of its magnets, ordered alloys and semimetals, every crystal of over 24 atoms, and those with Pr, Nd or a noble gas.", "properties": {"valence offset": {"bar": "missed, with a mean error in a change of 0.92 eV, against a bar of 0.35 and 1.76 for predicting no change", "least_change_taken_as_resolved": "0.95 eV"}, "conduction offset": {"bar": "missed, with a mean error in a change of 0.70 eV, against a bar of 0.35 and 1.42 for predicting no change", "least_change_taken_as_resolved": "0.95 eV"}}}, "warnings": ["Nothing tests how far the two crystals would react in time, or whether this interface could be grown. Other faces, endings or oxygen contents can give very different values."], "caution": "Some of these results are doubtful; see the notes after them.", "substrate": {"formula": "Cu2ZnSiS4", "space_group": "Pmn2_1", "lattice_lengths_A": [7.283, 6.384, 6.099], "face": "(010)", "cells_in_the_ending": 1, "outer_planes_before_relaxing": "Cu₂S₂, ZnSiS₂ at 1.1 Å", "on_the_relaxed_bare_face": "each element's outermost atom lies at a depth of 0.0 Å for S, 0.7 Å for Cu, 1.1 Å for Si and 1.2 Å for Zn", "hse06_gap_eV": 2.7, "r2scan_rvv10_gap_without_spin_orbit_coupling_eV": 1.81, "spin_orbit_coupling_included": true, "bare_ionisation_energy_eV": 5.8, "bare_electron_affinity_eV": 3.1}, "film": {"formula": "CaAgP", "space_group": "P-62m", "lattice_lengths_A": [7.004, 7.004, 4.173], "face": "(0001)", "cells_in_the_ending": 2, "outer_planes_before_relaxing": "Ca₃P, Ag₆P₄ at 2.1 Å", "on_the_relaxed_bare_face": "each element's outermost atom lies at a depth of 0.0 Å for P, 0.2 Å for Ca and 2.0 Å for Ag", "note": "The lattice lengths are the unstrained crystal's, and the bare levels the strained film's.", "hse06_gap_eV": 0.14, "r2scan_rvv10_gap_without_spin_orbit_coupling_eV": 0.08, "spin_orbit_coupling_included": true, "bare_ionisation_energy_eV": 2.32, "bare_electron_affinity_eV": 2.18}, "fit": "2 cells of CaAgP(0001) on 2 of Cu₂ZnSiS₄(010), with [11-20] along [100], in 88.8 Å² and 204 atoms; the film is strained by +4.0% and +0.5% in the plane and −1.5% along its normal", "values": {"valence_offset_eV": 2.85, "conduction_offset_eV": 0.3, "work_of_separation_J_per_m2": 0.64, "shortest_distance_across_A": 2.22, "interface_dipole_eV": -0.63, "alignment": "a broken gap (type III), with the lower conduction edge in Cu₂ZnSiS₄ and the higher valence edge in CaAgP"}, "standard_errors": {"valence_offset_eV": 0.2, "conduction_offset_eV": 0.2, "interface_dipole_eV": 0.2}, "definitions": {"valence_offset_eV": "The film's valence edge less the substrate's.", "conduction_offset_eV": "The film's conduction edge less the substrate's.", "work_of_separation_J_per_m2": "The energy to part the interface into two relaxed slabs, with the film still strained.", "shortest_distance_across_A": "The shortest distance between an atom of the substrate and one of the film.", "interface_dipole_eV": "How far joining raises the film's levels against the substrate's, from where a common vacuum level puts them.", "standard_errors": "Rough allowances for tied endings, a field in a slab, charge in r²SCAN's bands or a semimetal's gap on the k-mesh. They aren't statistical, and leave out the method's own error."}, "search": ["the learned potential PET-MAD, with D3's dispersion, relaxed 32 placings, and has a work of separation of 0.86 J/m² for this one", "Cu₂ZnSiS₄ ends, before relaxing and in one cell of its face, in Cu₂S₂, ZnSiS₂ at 1.1 Å", "CaAgP(0001) is made neutral by a partly filled outer plane, and ends, before relaxing and in 2 cells of its face, in Ca₃P, Ag₆P₄ at 2.1 Å"], "other_endings": [], "bonding": "shortest distance across 2.22 Å (P–Cu, the film's atom first); contacts within 1.17 times their covalent radii and 0.7 Å of both atoms' shortest: P–Cu 1.1 per nm² at 2.22 Å, Ca–S 4.5 per nm² at 2.90–3.08 Å, Ca–Cu 1.1 per nm² at 3.36 Å", "structure": {"cell_A": [[0.0, 7.283, 0.0], [-12.197, 0.0, 0.0], [0.0, 0.0, 57.6]], "symbols": "S S Cu Cu S Si Zn S S Zn Si S Cu Cu S S S S Cu Cu S Si Zn S S Zn Si S Cu Cu S S S S Cu Cu S Si Zn S S Zn Si S Cu Cu S S S S Cu Cu S Si Zn S S Zn Si S Cu Cu S S S S Cu Cu S Si Zn S S Zn Si S Cu Cu S S S S Cu Cu S Si Zn S S Zn Si S Cu Cu S S Ca Ca P Ca Ag Ag Ag P P Ag Ag Ag P P Ca Ca Ca P Ca Ca Ca P Ag Ag Ag P P Ag Ag Ag P P Ca Ca Ca P Ca Ca Ca P Ag Ag Ag P P Ag Ag Ag P P Ca Ca Ca P Ca Ca Ca P Ag Ag Ag P P Ag Ag Ag P P Ca Ca Ca P Ca Ca Ca P Ag Ag Ag P P Ag Ag Ag P P Ca Ca Ca P Ca Ca Ca P Ag Ag Ag P P Ag Ag Ag P P Ca Ca Ca P", "substrate_atoms": 96, "positions_from_the_learned_potential_A": [[-5.39, 1.73, 6.85], [-5.38, 5.56, 6.84], [-3.31, 1.82, 7.53], [-3.31, 5.46, 7.54], [-2.08, 7.28, 7.86], [-6.02, 0.0, 7.93], [-5.96, 3.65, 8.07], [-2.25, 3.64, 8.21], [-5.34, 0.0, 9.98], [-3.0, 0.0, 10.02], [-3.0, 3.64, 10.21], [-5.14, 3.64, 10.25], [-0.01, 1.79, 11.16], [-0.01, 5.5, 11.16], [-2.27, 1.9, 11.23], [-2.27, 5.39, 11.22], [-5.33, 1.73, 13.32], [-5.33, 5.55, 13.32], [-3.07, 1.84, 13.37], [-3.07, 5.44, 13.37], [-2.1, 0.0, 14.31], [-6.05, 0.0, 14.37], [-6.06, 3.64, 14.49], [-2.3, 3.64, 14.54], [-5.35, 0.0, 16.38], [-3.01, 0.0, 16.43], [-3.0, 3.64, 16.55], [-5.14, 3.64, 16.61], [-0.02, 1.8, 17.55], [-0.02, 5.48, 17.55], [-2.28, 1.91, 17.6], [-2.28, 5.37, 17.6], [-5.34, 1.7, 19.72], [-5.33, 5.56, 19.71], [-3.08, 1.81, 19.72], [-3.07, 5.45, 19.73], [-2.11, 7.28, 20.71], [-6.07, 7.26, 20.76], [-6.09, 3.64, 20.79], [-2.29, 3.62, 20.86], [-5.36, 7.24, 22.82], [-3.02, 0.02, 22.81], [-3.02, 3.66, 22.84], [-5.16, 3.74, 22.94], [-0.28, 1.84, 23.46], [-0.18, 5.44, 23.46], [-2.4, 1.96, 24.05], [-2.31, 5.37, 23.96], [-11.49, 1.73, 6.85], [-11.48, 5.56, 6.84], [-9.41, 1.82, 7.53], [-9.41, 5.46, 7.54], [-8.18, 7.28, 7.86], [-12.12, 0.0, 7.93], [-12.06, 3.65, 8.07], [-8.34, 3.64, 8.21], [-11.44, 0.0, 9.98], [-9.1, 0.0, 10.02], [-9.1, 3.64, 10.21], [-11.24, 3.64, 10.25], [-6.1, 1.79, 11.16], [-6.1, 5.5, 11.16], [-8.37, 1.9, 11.23], [-8.37, 5.39, 11.22], [-11.43, 1.73, 13.32], [-11.43, 5.55, 13.32], [-9.17, 1.84, 13.37], [-9.17, 5.44, 13.37], [-8.19, 0.0, 14.31], [-12.15, 0.0, 14.37], [-12.16, 3.64, 14.49], [-8.4, 3.64, 14.54], [-11.44, 0.0, 16.38], [-9.11, 0.0, 16.43], [-9.1, 3.64, 16.55], [-11.24, 3.64, 16.61], [-6.12, 1.8, 17.55], [-6.12, 5.48, 17.55], [-8.38, 1.91, 17.6], [-8.38, 5.37, 17.6], [-11.44, 1.73, 19.71], [-11.44, 5.55, 19.72], [-9.18, 1.81, 19.72], [-9.18, 5.46, 19.73], [-8.21, 7.28, 20.71], [-12.16, 0.0, 20.74], [-12.15, 3.64, 20.89], [-8.42, 3.63, 20.87], [-11.42, 0.02, 22.78], [-9.08, 0.02, 22.84], [-9.07, 3.68, 22.89], [-11.22, 3.63, 23.07], [-6.29, 1.89, 23.37], [-6.02, 5.49, 24.23], [-8.39, 1.97, 24.05], [-8.36, 5.38, 23.96], [-11.51, 4.33, 50.49], [-9.02, 0.22, 50.49], [-11.51, 1.5, 50.76], [-1.8, 0.22, 50.5], [-11.5, 6.98, 48.68], [-9.91, 2.48, 48.66], [-7.01, 6.18, 48.48], [-7.44, 1.52, 48.65], [-9.45, 5.22, 48.77], [-5.41, 3.09, 48.61], [-3.8, 6.18, 48.48], [-0.9, 2.48, 48.66], [-1.36, 5.22, 48.77], [-3.37, 1.51, 48.65], [-11.51, 4.56, 46.65], [-7.93, 3.66, 46.68], [-9.04, 0.08, 46.6], [-11.51, 1.6, 46.62], [-5.41, 0.86, 46.62], [-1.78, 0.09, 46.6], [-2.89, 3.65, 46.68], [-5.41, 5.11, 46.82], [-11.5, 6.98, 44.61], [-9.98, 2.45, 44.61], [-6.94, 6.1, 44.61], [-7.44, 1.55, 44.61], [-9.47, 5.19, 44.61], [-5.4, 3.34, 44.61], [-3.88, 6.09, 44.61], [-0.84, 2.46, 44.61], [-1.34, 5.19, 44.61], [-3.37, 1.55, 44.61], [-11.5, 4.53, 42.55], [-7.93, 3.69, 42.55], [-8.98, 0.05, 42.55], [-11.51, 1.55, 42.55], [-5.4, 0.89, 42.55], [-1.84, 0.05, 42.55], [-2.88, 3.69, 42.55], [-5.41, 5.19, 42.55], [-11.5, 6.98, 40.5], [-9.98, 2.45, 40.5], [-6.94, 6.1, 40.49], [-7.44, 1.55, 40.5], [-9.47, 5.19, 40.5], [-5.4, 3.34, 40.5], [-3.88, 6.09, 40.5], [-0.84, 2.46, 40.49], [-1.34, 5.19, 40.5], [-3.37, 1.55, 40.5], [-11.5, 4.53, 38.44], [-7.93, 3.69, 38.44], [-8.98, 0.05, 38.44], [-11.51, 1.55, 38.44], [-5.4, 0.89, 38.44], [-1.84, 0.05, 38.44], [-2.88, 3.69, 38.44], [-5.41, 5.19, 38.44], [-11.5, 6.98, 36.38], [-9.98, 2.45, 36.39], [-6.94, 6.1, 36.38], [-7.44, 1.55, 36.39], [-9.47, 5.19, 36.39], [-5.4, 3.34, 36.38], [-3.88, 6.09, 36.39], [-0.84, 2.46, 36.38], [-1.34, 5.19, 36.39], [-3.37, 1.55, 36.39], [-11.5, 4.53, 34.33], [-7.93, 3.69, 34.33], [-8.98, 0.05, 34.33], [-11.51, 1.55, 34.33], [-5.4, 0.89, 34.33], [-1.84, 0.05, 34.33], [-2.88, 3.69, 34.33], [-5.41, 5.19, 34.33], [-11.5, 6.98, 32.27], [-9.98, 2.45, 32.28], [-6.94, 6.1, 32.27], [-7.44, 1.55, 32.28], [-9.47, 5.19, 32.27], [-5.4, 3.34, 32.27], [-3.88, 6.09, 32.28], [-0.84, 2.46, 32.27], [-1.34, 5.19, 32.28], [-3.37, 1.55, 32.27], [-11.51, 4.5, 30.26], [-7.86, 3.74, 30.25], [-8.99, 0.02, 30.19], [-11.51, 1.48, 30.05], [-5.41, 0.89, 30.2], [-1.83, 0.02, 30.19], [-2.96, 3.74, 30.24], [-5.4, 5.23, 30.27], [-11.5, 6.7, 28.24], [-9.88, 2.53, 28.41], [-7.08, 6.2, 28.12], [-7.45, 1.58, 28.15], [-9.48, 5.15, 28.26], [-5.42, 3.3, 28.17], [-3.72, 6.23, 28.09], [-0.93, 2.54, 28.4], [-1.33, 5.16, 28.23], [-3.37, 1.59, 28.14], [-7.96, 3.85, 26.31], [-5.42, 0.77, 26.25], [-2.88, 3.85, 26.32], [-5.42, 5.24, 26.39]], "relaxed_positions_A": [[-5.39, 1.73, 6.85], [-5.38, 5.56, 6.84], [-3.31, 1.82, 7.53], [-3.31, 5.46, 7.54], [-2.08, 7.28, 7.86], [-6.02, 0.0, 7.93], [-5.96, 3.65, 8.07], [-2.25, 3.64, 8.21], [-5.34, 0.0, 9.98], [-3.0, 0.0, 10.02], [-3.0, 3.64, 10.21], [-5.14, 3.64, 10.25], [-0.01, 1.79, 11.16], [-0.01, 5.5, 11.16], [-2.27, 1.9, 11.23], [-2.27, 5.39, 11.22], [-5.33, 1.73, 13.32], [-5.33, 5.55, 13.32], [-3.07, 1.84, 13.37], [-3.07, 5.44, 13.37], [-2.1, 0.0, 14.31], [-6.05, 0.0, 14.37], [-6.06, 3.64, 14.49], [-2.3, 3.64, 14.54], [-5.35, 0.0, 16.38], [-3.01, 0.0, 16.43], [-3.0, 3.64, 16.55], [-5.14, 3.64, 16.61], [-0.02, 1.8, 17.55], [-0.02, 5.48, 17.55], [-2.28, 1.91, 17.6], [-2.28, 5.37, 17.6], [-5.33, 1.72, 19.69], [-5.32, 5.56, 19.69], [-3.08, 1.8, 19.74], [-3.07, 5.46, 19.75], [-2.11, 7.28, 20.74], [-6.06, 7.27, 20.76], [-6.07, 3.65, 20.82], [-2.29, 3.62, 20.86], [-5.37, 7.21, 22.82], [-3.04, -0.01, 22.87], [-3.01, 3.64, 22.86], [-5.15, 3.75, 22.94], [-0.25, 1.82, 23.52], [-0.16, 5.43, 23.5], [-2.38, 1.94, 24.05], [-2.29, 5.34, 23.97], [-11.49, 1.73, 6.85], [-11.48, 5.56, 6.84], [-9.41, 1.82, 7.53], [-9.41, 5.46, 7.54], [-8.18, 7.28, 7.86], [-12.12, 0.0, 7.93], [-12.06, 3.65, 8.07], [-8.34, 3.64, 8.21], [-11.44, 0.0, 9.98], [-9.1, 0.0, 10.02], [-9.1, 3.64, 10.21], [-11.24, 3.64, 10.25], [-6.1, 1.79, 11.16], [-6.1, 5.5, 11.16], [-8.37, 1.9, 11.23], [-8.37, 5.39, 11.22], [-11.43, 1.73, 13.32], [-11.43, 5.55, 13.32], [-9.17, 1.84, 13.37], [-9.17, 5.44, 13.37], [-8.19, 0.0, 14.31], [-12.15, 0.0, 14.37], [-12.16, 3.64, 14.49], [-8.4, 3.64, 14.54], [-11.44, 0.0, 16.38], [-9.11, 0.0, 16.43], [-9.1, 3.64, 16.55], [-11.24, 3.64, 16.61], [-6.12, 1.8, 17.55], [-6.12, 5.48, 17.55], [-8.38, 1.91, 17.6], [-8.38, 5.37, 17.6], [-11.43, 1.72, 19.71], [-11.43, 5.55, 19.71], [-9.18, 1.81, 19.74], [-9.17, 5.46, 19.75], [-8.2, 7.28, 20.72], [-12.16, -0.0, 20.76], [-12.15, 3.64, 20.89], [-8.41, 3.63, 20.86], [-11.41, 0.01, 22.78], [-9.05, -0.0, 22.89], [-9.05, 3.67, 22.9], [-11.22, 3.61, 23.03], [-6.27, 1.9, 23.33], [-5.99, 5.52, 24.3], [-8.38, 1.96, 24.03], [-8.35, 5.35, 23.97], [-11.51, 4.34, 50.52], [-9.02, 0.23, 50.53], [-11.51, 1.51, 50.79], [-1.8, 0.23, 50.53], [-11.51, 6.99, 48.72], [-9.92, 2.49, 48.69], [-7.02, 6.18, 48.52], [-7.45, 1.52, 48.69], [-9.46, 5.23, 48.81], [-5.41, 3.1, 48.64], [-3.8, 6.18, 48.51], [-0.9, 2.49, 48.69], [-1.37, 5.23, 48.81], [-3.37, 1.52, 48.69], [-11.51, 4.57, 46.69], [-7.93, 3.67, 46.72], [-9.04, 0.09, 46.64], [-11.51, 1.61, 46.66], [-5.41, 0.87, 46.65], [-1.78, 0.09, 46.64], [-2.89, 3.66, 46.72], [-5.41, 5.12, 46.85], [-11.5, 6.99, 44.64], [-9.98, 2.46, 44.64], [-6.94, 6.11, 44.64], [-7.45, 1.56, 44.64], [-9.47, 5.2, 44.64], [-5.41, 3.35, 44.64], [-3.88, 6.1, 44.64], [-0.84, 2.46, 44.64], [-1.35, 5.2, 44.64], [-3.38, 1.56, 44.64], [-11.5, 4.54, 42.59], [-7.94, 3.7, 42.59], [-8.98, 0.06, 42.59], [-11.51, 1.56, 42.59], [-5.41, 0.9, 42.59], [-1.84, 0.05, 42.59], [-2.89, 3.7, 42.59], [-5.41, 5.2, 42.59], [-11.5, 6.99, 40.53], [-9.98, 2.46, 40.53], [-6.94, 6.11, 40.53], [-7.45, 1.56, 40.53], [-9.47, 5.2, 40.53], [-5.41, 3.35, 40.53], [-3.88, 6.1, 40.53], [-0.84, 2.46, 40.53], [-1.35, 5.2, 40.53], [-3.38, 1.56, 40.53], [-11.5, 4.54, 38.48], [-7.94, 3.7, 38.48], [-8.98, 0.06, 38.48], [-11.51, 1.56, 38.48], [-5.41, 0.9, 38.48], [-1.84, 0.05, 38.48], [-2.89, 3.7, 38.48], [-5.41, 5.2, 38.48], [-11.5, 6.99, 36.42], [-9.98, 2.46, 36.42], [-6.94, 6.11, 36.42], [-7.45, 1.56, 36.42], [-9.47, 5.2, 36.42], [-5.41, 3.35, 36.42], [-3.88, 6.1, 36.42], [-0.84, 2.46, 36.42], [-1.35, 5.2, 36.42], [-3.38, 1.56, 36.42], [-11.5, 4.54, 34.37], [-7.94, 3.7, 34.37], [-8.98, 0.06, 34.37], [-11.51, 1.56, 34.37], [-5.41, 0.9, 34.37], [-1.84, 0.05, 34.37], [-2.89, 3.7, 34.37], [-5.41, 5.2, 34.37], [-11.5, 6.99, 32.31], [-9.98, 2.46, 32.31], [-6.94, 6.11, 32.31], [-7.45, 1.56, 32.31], [-9.47, 5.2, 32.31], [-5.41, 3.35, 32.31], [-3.88, 6.1, 32.31], [-0.84, 2.46, 32.31], [-1.35, 5.2, 32.31], [-3.38, 1.56, 32.31], [-11.51, 4.52, 30.29], [-7.88, 3.75, 30.29], [-9.01, 0.03, 30.24], [-11.51, 1.5, 30.14], [-5.41, 0.89, 30.25], [-1.81, 0.04, 30.24], [-2.94, 3.75, 30.28], [-5.4, 5.25, 30.26], [-11.51, 6.79, 28.3], [-9.93, 2.53, 28.43], [-7.11, 6.21, 28.19], [-7.47, 1.59, 28.16], [-9.5, 5.17, 28.27], [-5.43, 3.31, 28.29], [-3.7, 6.24, 28.18], [-0.89, 2.53, 28.42], [-1.32, 5.17, 28.25], [-3.36, 1.6, 28.16], [-7.96, 3.84, 26.41], [-5.42, 0.79, 26.38], [-2.89, 3.83, 26.42], [-5.41, 5.24, 26.43]], "largest_force_eV_per_A": 0.025}, "notes_on_the_results": {"warnings": ["CaAgP's bare levels, and so the dipole, are those of its partly filled plane, and may be far from a real surface's. So may the line-up, where the crystals hardly bond.", "In r²SCAN's narrower gaps the two crystals' bands overlap, so charge that passes between them may make the offsets too small."]}, "run_times": ["structure search with the learned potential PET-MAD and D3 (204 atoms): 605 s on 16 vCPUs (AMD EPYC).", "r²SCAN+rVV10 potentials and edges of a bulk crystal in our DFT code, 2 runs (9 to 16 atoms): 7 to 27 s each on 16 vCPUs (AMD EPYC).", "HSE06 band edges of a bulk crystal in our DFT code, 2 runs (9 to 16 atoms): 9 to 15 s each on 16 vCPUs (AMD EPYC).", "r²SCAN+rVV10 relaxation of a slab in our DFT code, 3 runs (96 to 204 atoms): 69 to 980 s each on 16 vCPUs (AMD EPYC).", "r²SCAN+rVV10 single point of a slab in our DFT code, 3 runs (96 to 204 atoms): 55 to 577 s each on 16 vCPUs (AMD EPYC)."]}